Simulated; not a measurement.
{"formula": "Ni8In2P", "space_group": "P4/mmm", "property": "magnetic ground state among collinear orders", "method": {"name": "r²SCAN", "program": "dft", "known_error": "On metals of V to Ni other than oxides and halides in our tests, it told rightly whether a magnet has a net moment or is an antiferromagnet in 82 of 96, made strong magnets' net moments 14% too large on average, and gave moments to 13 of 22 that have no magnetic order. Its competing phases and elements may have used any of our builds. Put on one zero, their energies agreed within 0.13 meV per atom in nine of ten, but about one magnetic run in fifty ended in another state."}, "notes": ["The moments are spins alone, and a site's is that within a sphere whose radius is about 0.4 of its atom's shortest bond.", "A label such as Ni1 counts that element's sites, in the structure's order.", "Moments that are too large can reverse the polarisation's sign, as they do in iron.", "In our tests r²SCAN made most magnetic metals' net moments too large, a few by over half. A weak moment can be several times too large, and even a large one may not be real."], "caution": "Some of these results are doubtful; see the notes after them.", "values": {"magnetic_order": "ferromagnetic", "kind_of_order_is_decided_in_this_method": false, "net_moment_μB_per_formula_unit": 0.4, "magnetisation_T": 0.035, "site_moments_μB": {"Ni1": 0.2, "Ni2": 0.06}, "spin_polarisation_at_fermi_level_percent": -53, "list_of_orders": [{"order": "parallel spins", "energy_meV_per_magnetic_atom": 0}, {"order": "spins opposed in all of the Ni1–Ni1 pairs at 10.10 Å", "energy_meV_per_magnetic_atom": 0.4}, {"order": "no moments", "energy_meV_per_magnetic_atom": 3.5}]}, "structure": {"cell": {"a": 3.662, "c": 10.097}, "sites": [["Ni", "2e", 0, 0.5, 0.5], ["Ni", "2g", 0, 0, 0.3181], ["Ni", "4i", 0, 0.5, 0.1252], ["In", "2h", 0.5, 0.5, 0.3133], ["P", "1a", 0, 0, 0]], "relaxed_in": "r²SCAN", "starting_structure": "a guess, made by putting other elements into a structure that a learned potential had relaxed, and scaling its cell"}, "ground_state": {"method": "r²SCAN", "program": "dft", "energy_above_hull_meV_per_atom": 31}, "notes_on_the_results": {"notes": ["By their coarse meshes of k-points, the list's energies can be several meV off.", "The polarisation is averaged over about 0.1 eV, and is negative since it favours the minority spin.", "The magnetic order is undecided, since the lowest states are too close to rank with confidence. One of them has opposed spins and no net moment, and the values are for another. DFT often gives a metal weak moments that the real one lacks, so this one's may not be real.", "No state is clearly lower than this one, of those found from 11 collinear starts. The list's distances and energies, per magnetic atom, are from rougher runs with fewer k-points, on the structure relaxed from parallel spins. With the full k-points, and relaxed only where that promised a gain, the best other state lies 0.2 meV per magnetic atom lower. That is so slight that parallel spins are shown by convention. The atoms that count as magnetic here are 1/4 of the Ni."]}}